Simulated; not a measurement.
{"series": "added HX (3.3 per nm², or 4/9 for each (1×1) cell of the unreconstructed face), on a rearranged form of hydroxylated hexagonal La₂O₃(0001), with OH", "what_changes": "the halogen X", "about": "These values are gathered from the members' own records, and the series may have further members that aren't given here. A pair of members is compared in the methods that have both. The methods disagree on it if two put it in opposite orders, each by more than any stated margin, and it's otherwise too close to tell if one is within that margin. Signs are counted likewise. A percentage is null where the mean size is within the margin. Agreement between methods doesn't show that they're right.", "quantities": [{"quantity": "the mean energy of HX(g) → HX(surface, split or whole), in eV", "methods_and_checks": ["r²SCAN+rVV10, on the lowest structures that a search on learned potentials and DFT's relaxations found. A mean or a change counts from the starting surface. RPBE, rev-vdW-DF2 and HSE06 are single points on the r²SCAN+rVV10 structures and lattice, and of those only rev-vdW-DF2 has dispersion. The cell keeps the untreated lattice, so a modified layer can be strained. Energies have no zero-point, thermal or spin–orbit terms, and none is a barrier. These values haven't been checked against measurements. The starting surface is a rearranged form, which a search with nothing added found below the surface as it was first made."], "members": [{"member": "F", "note": "Back bonds broken in the cell: 11 (1 of them to the starting surface's bridging OH, NHₓ or F). Added atoms that lie beneath a neighbour, other than H on N, O or a halogen: 3. Still whole: 0 of the 4 HF. New bonds among the surface's own atoms: 11 La–O. These changes count from a shifted, turned or mirrored copy of the starting surface, which is nearer to this structure.", "r²SCAN+rVV10": -2.26, "RPBE": -1.51, "rev-vdW-DF2": -2.01, "HSE06": -1.9}, {"member": "Cl", "note": "Back bonds broken in the cell: 12 (2 of them to the starting surface's bridging OH, NHₓ or F). Added atoms that lie beneath a neighbour, other than H on N, O or a halogen: 0. Atoms other than H, N, O, S and halogens that lie over 1.2 Å from the starting places that they best match: 2 La (up to 1.6 Å; 1 lifted by over 1.5 Å, and at most 1.6). Still whole: 0 of the 4 HCl. New bonds among the surface's own atoms: 9 La–O. These changes count from a shifted, turned or mirrored copy of the starting surface, which is nearer to this structure. New bonds to the starting surface's terminal groups aren't counted, though those can take part.", "r²SCAN+rVV10": -2.32, "RPBE": -1.58, "rev-vdW-DF2": -2.07, "HSE06": -2.02}], "agreement": {"margin": 0.03, "all methods": {"on_each_member's_sign": {"agree": 2, "disagree": 0}, "on_each_pair's_order": {"agree": 1, "disagree": 0}}, "RPBE against r²SCAN+rVV10": {"on_each_member's_sign": {"agree": 2, "disagree": 0}, "on_each_pair's_order": {"agree": 1, "disagree": 0}, "mean_difference": 0.745, "mean_absolute_difference_as_percent_of_the_mean_size": 32.5, "mean_absolute_difference_in_changes_between_members_as_percent_of_their_mean_size": 16.7}, "rev-vdW-DF2 against r²SCAN+rVV10": {"on_each_member's_sign": {"agree": 2, "disagree": 0}, "on_each_pair's_order": {"agree": 1, "disagree": 0}, "mean_difference": 0.25, "mean_absolute_difference_as_percent_of_the_mean_size": 10.9, "mean_absolute_difference_in_changes_between_members_as_percent_of_their_mean_size": 0.0}, "HSE06 against r²SCAN+rVV10": {"on_each_member's_sign": {"agree": 2, "disagree": 0}, "on_each_pair's_order": {"agree": 1, "disagree": 0}, "mean_difference": 0.33, "mean_absolute_difference_as_percent_of_the_mean_size": 14.4, "mean_absolute_difference_in_changes_between_members_as_percent_of_their_mean_size": 100.0}}}, {"quantity": "the rise of the vacuum level over the slab's inside, in eV", "methods_and_checks": ["r²SCAN+rVV10, on the lowest structures that a search on learned potentials and DFT's relaxations found. A mean or a change counts from the starting surface. RPBE, rev-vdW-DF2 and HSE06 are single points on the r²SCAN+rVV10 structures and lattice, and of those only rev-vdW-DF2 has dispersion. The cell keeps the untreated lattice, so a modified layer can be strained. Energies have no zero-point, thermal or spin–orbit terms, and none is a barrier. These values haven't been checked against measurements. The starting surface is a rearranged form, which a search with nothing added found below the surface as it was first made. A rebuilt layer's shift of levels depends on the structure that its search ended in, which all the methods share. In 76 such layers a second search moved it by a mean 22% (0.24 eV) in r²SCAN+rVV10, and by up to 2 eV, with a change of sign. It moved 78 plain overlayers' shifts by a mean 4%, and seven of those by 0.05 to 0.5 eV."], "members": [{"member": "F", "r²SCAN+rVV10": 0.31, "RPBE": 0.31, "rev-vdW-DF2": 0.32, "HSE06": 0.31}, {"member": "Cl", "r²SCAN+rVV10": 1.58, "RPBE": 1.58, "rev-vdW-DF2": 1.54, "HSE06": 1.58}], "agreement": {"margin": 0.03, "all methods": {"on_each_member's_sign": {"agree": 2, "disagree": 0}, "on_each_pair's_order": {"agree": 1, "disagree": 0}}, "RPBE against r²SCAN+rVV10": {"on_each_member's_sign": {"agree": 2, "disagree": 0}, "on_each_pair's_order": {"agree": 1, "disagree": 0}, "mean_difference": 0.0, "mean_absolute_difference_as_percent_of_the_mean_size": 0.0, "mean_absolute_difference_in_changes_between_members_as_percent_of_their_mean_size": 0.0}, "rev-vdW-DF2 against r²SCAN+rVV10": {"on_each_member's_sign": {"agree": 2, "disagree": 0}, "on_each_pair's_order": {"agree": 1, "disagree": 0}, "mean_difference": -0.015, "mean_absolute_difference_as_percent_of_the_mean_size": 2.6, "mean_absolute_difference_in_changes_between_members_as_percent_of_their_mean_size": 3.9}, "HSE06 against r²SCAN+rVV10": {"on_each_member's_sign": {"agree": 2, "disagree": 0}, "on_each_pair's_order": {"agree": 1, "disagree": 0}, "mean_difference": 0.0, "mean_absolute_difference_as_percent_of_the_mean_size": 0.0, "mean_absolute_difference_in_changes_between_members_as_percent_of_their_mean_size": 0.0}}}, {"quantity": "the energy to take off LaX₃(g), in eV", "methods_and_checks": ["r²SCAN+rVV10. Each value is one local removal from the lowest structure that a search found, with ligands from within 5 Å. What stays behind was only relaxed, so a value is an upper bound, and can jump by several eV between members with the atom that was within reach and how well its hole heals. All the methods share those structures, so their agreement doesn't make such a jump a trend in etching. None has been checked against a measurement. RPBE, rev-vdW-DF2 and HSE06 are single points on the r²SCAN+rVV10 structures and lattice, and of those only rev-vdW-DF2 has dispersion. The cell keeps the untreated lattice, so a modified layer can be strained. Energies have no zero-point, thermal or spin–orbit terms, and none is a barrier."], "members": [{"member": "F", "note": "Bonds cut: 6 La–O and 6 La–F. It had 3 of its 3 ligands already.", "r²SCAN+rVV10": 6.46, "RPBE": 2.92, "rev-vdW-DF2": 5.55, "HSE06": 4.7}, {"member": "Cl", "note": "Bonds cut: 6 La–Cl and 5 La–O. It had 2 of its 3 ligands, and took 1 from other atoms.", "r²SCAN+rVV10": 6.57, "RPBE": 3.79, "rev-vdW-DF2": 5.96, "HSE06": 5.27}], "agreement": {"margin": 0.03, "all methods": {"on_each_member's_sign": {"agree": 2, "disagree": 0}, "on_each_pair's_order": {"agree": 1, "disagree": 0}}, "RPBE against r²SCAN+rVV10": {"on_each_member's_sign": {"agree": 2, "disagree": 0}, "on_each_pair's_order": {"agree": 1, "disagree": 0}, "mean_difference": -3.16, "mean_absolute_difference_as_percent_of_the_mean_size": 48.5, "mean_absolute_difference_in_changes_between_members_as_percent_of_their_mean_size": 690.9}, "rev-vdW-DF2 against r²SCAN+rVV10": {"on_each_member's_sign": {"agree": 2, "disagree": 0}, "on_each_pair's_order": {"agree": 1, "disagree": 0}, "mean_difference": -0.76, "mean_absolute_difference_as_percent_of_the_mean_size": 11.7, "mean_absolute_difference_in_changes_between_members_as_percent_of_their_mean_size": 272.7}, "HSE06 against r²SCAN+rVV10": {"on_each_member's_sign": {"agree": 2, "disagree": 0}, "on_each_pair's_order": {"agree": 1, "disagree": 0}, "mean_difference": -1.53, "mean_absolute_difference_as_percent_of_the_mean_size": 23.5, "mean_absolute_difference_in_changes_between_members_as_percent_of_their_mean_size": 418.2}}}, {"quantity": "the energy to take off H₂O(g), in eV", "methods_and_checks": ["r²SCAN+rVV10. Each value is one local removal from the lowest structure that a search found, with ligands from within 5 Å. What stays behind was only relaxed, so a value is an upper bound, and can jump by several eV between members with the atom that was within reach and how well its hole heals. All the methods share those structures, so their agreement doesn't make such a jump a trend in etching. None has been checked against a measurement. RPBE, rev-vdW-DF2 and HSE06 are single points on the r²SCAN+rVV10 structures and lattice, and of those only rev-vdW-DF2 has dispersion. The cell keeps the untreated lattice, so a modified layer can be strained. Energies have no zero-point, thermal or spin–orbit terms, and none is a barrier."], "members": [{"member": "F", "note": "Bonds cut: 3 La–O and 1 O–H. It had 1 of its 2 ligands, and took 1 from other atoms.", "r²SCAN+rVV10": 1.54, "RPBE": 0.88, "rev-vdW-DF2": 1.37, "HSE06": 1.36}, {"member": "Cl", "note": "Bonds cut: 3 La–O and 1 O–H. It had 1 of its 2 ligands, and took 1 from other atoms.", "r²SCAN+rVV10": 1.76, "RPBE": 1.79, "rev-vdW-DF2": 1.71, "HSE06": 1.92}], "agreement": {"margin": 0.03, "all methods": {"on_each_member's_sign": {"agree": 2, "disagree": 0}, "on_each_pair's_order": {"agree": 1, "disagree": 0}}, "RPBE against r²SCAN+rVV10": {"on_each_member's_sign": {"agree": 2, "disagree": 0}, "on_each_pair's_order": {"agree": 1, "disagree": 0}, "mean_difference": -0.315, "mean_absolute_difference_as_percent_of_the_mean_size": 20.9, "mean_absolute_difference_in_changes_between_members_as_percent_of_their_mean_size": 313.6}, "rev-vdW-DF2 against r²SCAN+rVV10": {"on_each_member's_sign": {"agree": 2, "disagree": 0}, "on_each_pair's_order": {"agree": 1, "disagree": 0}, "mean_difference": -0.11, "mean_absolute_difference_as_percent_of_the_mean_size": 6.7, "mean_absolute_difference_in_changes_between_members_as_percent_of_their_mean_size": 54.5}, "HSE06 against r²SCAN+rVV10": {"on_each_member's_sign": {"agree": 2, "disagree": 0}, "on_each_pair's_order": {"agree": 1, "disagree": 0}, "mean_difference": -0.01, "mean_absolute_difference_as_percent_of_the_mean_size": 10.3, "mean_absolute_difference_in_changes_between_members_as_percent_of_their_mean_size": 154.5}}}]}